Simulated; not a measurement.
{"formula": "PbYF7", "space_group": "P2_1", "property": "Bader charges", "method": {"name": "r²SCAN, with Bader's analysis of the density", "program": "our DFT code", "known_error": "In our tests on over 100 crystals, our DFT code's and VASP's mean charges of an element differed by 0.01 e in the median, and by about 0.3 e at most, in perchlorates, where our DFT code's match a calculation with all the electrons."}, "notes": ["Sites are numbered by element in the order of the structure's list, and are given only where an element's atoms differ by 0.05 e or more.", "A Bader charge is not an oxidation state: in a salt it's usually smaller, and in an alloy it also counts how the atoms share the space.", "Our own script averages the atoms' charges, and gives any maximum of the density on a bond between two like atoms of a non-metal or metalloid to those atoms.", "The values leave out spin–orbit coupling.", "The remaining notes are on the crystal's structure and ground state.", "The gap of a halide in r²SCAN is typically 25 to 35% too narrow, by our tests."], "values": {"mean_charges_e": {"Pb": 2.57, "Y": 2.45, "F": -0.72}, "charges_of_unlike_sites_e": {"F1": -0.72, "F2": -0.71, "F3": -0.69, "F4": -0.7, "F5": -0.7, "F6": -0.7, "F7": -0.8}, "mean_basin_volumes_Å3": {"Pb": 12.9, "Y": 11.8, "F": 15.6}}, "structure": {"cell": {"a": 6.015, "b": 5.76, "c": 8.274, "beta": 102.7}, "sites": [["Pb", "2a", 0.1882, 0, 0.2714], ["Y", "2a", 0.3454, 0.9938, 0.812], ["F", "2a", 0.0337, 0.22, 0.7369], ["F", "2a", 0.0994, 0.7016, 0.7367], ["F", "2a", 0.122, 0.9804, 0.0165], ["F", "2a", 0.237, 0.9891, 0.525], ["F", "2a", 0.3723, 0.3086, 0.2871], ["F", "2a", 0.4739, 0.7914, 0.2961], ["F", "2a", 0.4912, 0.7159, 0.9852]], "relaxed_in": "r²SCAN", "starting_structure": "a guess, made by putting other elements into another crystal's structure, and relaxing or resizing it with learned potentials"}, "ground_state": {"method": "r²SCAN", "program": "our DFT code", "energy_above_hull_meV_per_atom": 5, "magnetic_order": "none"}, "notes_on_the_results": {"notes": ["The basins leave out 4% of the cell, where the density is under 0.001 electrons per bohr³.", "The remaining notes are on the crystal's structure and ground state.", "The crystal lies 5 meV per atom above another structure of this formula, one built by analogy with a form of YSnF₇, in space group P2_1/c."]}, "run_times": {"this_property": ["Our DFT code, r²SCAN single point with Bader charges (18 atoms, 150 k-points): 23 s on 16 vCPUs (Intel Xeon)."]}}